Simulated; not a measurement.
{"material": "P6₃/mcm Ti₅Si₃(10-10) on I4/mmm Ba₄Sb₂O(001)", "family": "metals on semiconductors and insulators", "design": {"substrate": "Ba4Sb2O", "film": "Ti5Si3", "fit": 1}, "method": "One abrupt interface between two stoichiometric slabs in vacuum, at 0 K, with the film strained to the substrate. Indices are on the axes of each space group's standard setting. Each crystal was relaxed beforehand in r²SCAN+rVV10 in VASP. The learned potential PET-MAD ranked its faces and endings, and with D3 chose the arrangement, and but for magnetic metals and some other magnets set the film's thinning and inner displacements and each slab's far face, which DFT holds as they are. r²SCAN+rVV10 in our DFT code (PAW, 480 eV, dipole correction) relaxed up to 6 Å on each side of the interface, and the same atoms of each slab alone, for up to three pairs of endings. The values are those of the pair with the highest work of separation less the cost of its two cuts, which is the potential's less what the bare slabs gain in DFT. Band edges are those of the unstrained bulk crystals in HSE06, plus any spin–orbit shift from r²SCAN in VASP, lined up by the atoms' potentials in each slab's middle, and followed to the interface along any field there.", "check_against_measurements": {"summary": "The barriers were compared with published measurements on 249 pairs, whatever face was measured and with a pair's two barriers related by its measured gap, and were 0.45 eV off for electrons and 0.53 for holes (root mean square), with the largest misses on wide gaps. Their differences between two substrates under one metal beat predicting none, though for electrons only narrowly without the gaps of over 5 eV, but those between two metals on one substrate didn't: they were 0.44 eV off against 0.38, though 70% of those measured at 0.2 eV or more had the right sign. The works were compared with those of 62 pairs, mostly from liquid drops on ceramics or glass and then raised by 28% (the median by which the solid metals' calculated surface energies exceed their liquids' measured surface tensions), and were 0.76 J/m² too high on average, most of all on nitrides, SiC and diamond, and their differences were worse than predicting none (1.04 against 0.54 J/m²). The dipole is unchecked. Where two metals' barriers were calculated to differ by 0.65 eV or more, the measured difference was typically a third of that, so a ranking of metals is the calculation's, and may not hold in real contacts. The 25 electron barriers that were calculated at 0.6 eV or less, with 1.5 eV or more for holes, were 0.5 eV too low on average. About a fifth of the library was added after this comparison: most of its magnets, ordered alloys and semimetals, every crystal of over 24 atoms, and those with Pr, Nd or a noble gas. Eleven electron barriers with those metals, seven of them Cr's, were then 0.77 eV off, or 0.43 without Cr on BN, which was 2.2 eV too low. Three more were stopped unfinished.", "properties": {"electron barrier": {"bar": "missed, with an error in a change of substrate of 0.63 eV, against a bar of 0.40 and 1.31 for predicting no change", "least_change_taken_as_resolved": "0.65 eV"}, "hole barrier": {"bar": "missed, with an error in a change of substrate of 0.80 eV, against a bar of 0.40 and 1.71 for predicting no change", "least_change_taken_as_resolved": "0.8 eV"}}, "failed": {"a barrier's change between two metals on one substrate": "an error of 0.44 eV, against a bar of 0.40 and 0.38 for predicting no change", "work of separation": "an error in a change of 1.04 J/m², against a bar of 0.45 and 0.54 for predicting no change"}}, "known_limit": "Against measurements of liquid metals on crystals with a gap, this method's works of separation did worse than predicting no change. They are those of ideal, clean faces, and can be many times the measured ones, above all on diamond, SiC and nitrides. Our DFT code often warns that a k-mesh, which is shifted off Γ, lacks the crystal's symmetry. For 107 bulk crystals with that warning, the HSE06 gaps were within 0.1 eV of VASP's. Its effect on the slabs is untested.", "warnings": ["Nothing tests how far the two crystals would react in time, or whether this interface could be grown. Other faces, endings or oxygen contents can give very different values."], "caution": "Some of these results are doubtful; see the notes after them.", "substrate": {"formula": "Ba4Sb2O", "space_group": "I4/mmm", "lattice_lengths_A": [5.251, 5.251, 18.231], "face": "(001)", "cells_in_the_ending": 1, "outer_planes_before_relaxing": "Ba, Sb at 0.6 Å", "on_the_relaxed_bare_face": "each element's outermost atom lies at a depth of 0.0 Å for Ba, 0.5 Å for Sb and 2.6 Å for O", "hse06_gap_eV": 0.96, "r2scan_rvv10_gap_without_spin_orbit_coupling_eV": 0.91, "spin_orbit_coupling_included": true, "bare_ionisation_energy_eV": 3.48, "bare_electron_affinity_eV": 2.53}, "film": {"formula": "Ti5Si3", "space_group": "P6_3/mcm", "lattice_lengths_A": [7.44, 7.44, 5.104], "face": "(10-10)", "cells_in_the_ending": 1, "outer_planes_before_relaxing": "Ti₂, Ti₂ at 0.5 Å, Si₂ at 0.9 Å, Si₂ at 2.3 Å", "on_the_relaxed_bare_face": "each element's outermost atom lies at a depth of 0.0 Å for Ti and 0.7 Å for Si", "note": "The lattice lengths are the unstrained crystal's, and the bare levels the strained film's.", "bare_work_function_eV": 3.87}, "fit": "3 cells of Ti₅Si₃(10-10) on 4 of Ba₄Sb₂O(001), with [1-210] along [1-10], in 110.3 Å² and 180 atoms; the film is strained by −0.2% and −3.0% in the plane and +0.7% along its normal", "values": {"electron_barrier_eV": -0.07, "hole_barrier_eV": 1.02, "work_of_separation_J_per_m2": 1.35, "shortest_distance_across_A": 2.66, "interface_dipole_eV": 1.41}, "standard_errors": {"electron_barrier_eV": 0.2, "hole_barrier_eV": 0.2, "interface_dipole_eV": 0.2}, "definitions": {"electron_barrier_eV": "The substrate's conduction edge less the Fermi level.", "hole_barrier_eV": "The Fermi level less the substrate's valence edge.", "work_of_separation_J_per_m2": "The energy to part the interface into two relaxed slabs, with the film still strained.", "shortest_distance_across_A": "The shortest distance between an atom of the substrate and one of the film.", "interface_dipole_eV": "How far joining raises the film's levels against the substrate's, from where a common vacuum level puts them.", "standard_errors": "Rough allowances for tied endings, a field in a slab, charge in r²SCAN's bands or a semimetal's gap on the k-mesh. They aren't statistical, and leave out the method's own error."}, "search": ["the learned potential PET-MAD, with D3's dispersion, relaxed 30 placings of 3 pairs of endings, and has a work of separation of 1.37 J/m² for this one", "Ba₄Sb₂O ends, before relaxing and in one cell of its face, in Ba, Sb at 0.6 Å", "Ti₅Si₃ ends, before relaxing and in one cell of its face, in Ti₂, Ti₂ at 0.5 Å, Si₂ at 0.9 Å, Si₂ at 2.3 Å"], "other_endings": ["in the same DFT with Ti₅Si₃ ending in Si₂, Ti₂ at 0.4 Å, Ti₂ at 0.9 Å, Ti₂Si₂ at 2.5 Å, which ranks 0.37 J/m² behind: electron barrier 0.04 eV, hole barrier 0.92 eV, dipole +2.07 eV and work of separation 0.87 J/m², with a bare work function of 4.63 eV for Ti₅Si₃ and Ti–Ba nearest across (its joined cell's furthest atom, of Ba, moved 0.45 Å; less sure, for charge in r²SCAN's own bands)", "in the same DFT with Ti₅Si₃ ending in Ti₂Si₂, Ti₂ at 1.6 Å, Ti₂ at 2.1 Å, Si₂ at 2.5 Å, which ranks 0.59 J/m² behind: electron barrier 0.14 eV, hole barrier 0.82 eV, dipole +1.27 eV and work of separation 0.76 J/m², with a bare work function of 3.94 eV for Ti₅Si₃ and Si–Sb nearest across (its joined cell's furthest atom, of Ba, moved 0.54 Å)"], "bonding": "shortest distance across 2.66 Å (Ti–Ba, the film's atom first); contacts within 1.17 times their covalent radii and 0.7 Å of both atoms' shortest: Ti–Ba 9.1 per nm² at 2.66–3.57 Å, Ti–Sb 8.2 per nm² at 2.89–3.19 Å, Si–Ba 2.7 per nm² at 3.14–3.64 Å", "structure": {"cell_A": [[5.251, 5.251, 0.0], [-10.503, 10.503, 0.0], [0.0, 0.0, 51.2]], "symbols": "Ba Sb Ba Ba O Sb Ba Ba Sb Ba Ba O Sb Ba Ba Sb Ba Ba O Sb Ba Ba Sb Ba Ba O Sb Ba Ba Sb Ba Ba O Sb Ba Ba Sb Ba Ba O Sb Ba Ba Sb Ba Ba O Sb Ba Ba Sb Ba Ba O Sb Ba Ba Sb Ba Ba O Sb Ba Ba Sb Ba Ba O Sb Ba Ba Sb Ba Ba O Sb Ba Ba Sb Ba Ba O Sb Ba Ti Ti Si Si Ti Ti Ti Ti Si Si Si Si Ti Ti Ti Ti Ti Ti Si Si Ti Ti Ti Ti Si Si Si Si Ti Ti Ti Ti Ti Ti Si Si Ti Ti Ti Ti Si Si Si Si Ti Ti Ti Ti Ti Ti Si Si Ti Ti Ti Ti Si Si Si Si Ti Ti Ti Ti Ti Ti Si Si Ti Ti Ti Ti Si Si Si Si Ti Ti Ti Ti Ti Ti Si Si Ti Ti Ti Ti Si Si Si Si Ti Ti Ti Ti", "substrate_atoms": 84, "positions_from_the_learned_potential_A": [[-5.25, 5.25, 6.73], [-2.62, 7.88, 7.29], [-2.63, 5.25, 9.71], [-5.25, 7.88, 9.71], [-5.25, 5.25, 9.36], [-2.63, 7.88, 12.35], [-5.25, 5.25, 12.95], [-2.63, 7.88, 15.85], [-0.0, 10.5, 16.45], [-5.25, 7.88, 18.95], [-2.63, 5.25, 18.95], [-2.63, 7.88, 18.95], [-5.25, 5.25, 21.46], [-2.63, 7.88, 22.06], [-0.0, 10.5, 24.96], [-2.63, 7.88, 25.56], [-2.64, 5.26, 28.03], [-5.22, 7.87, 28.05], [-0.03, 10.47, 27.96], [-2.79, 7.7, 30.88], [-0.31, 10.18, 30.76], [-5.25, 10.51, 6.73], [-7.88, 7.88, 7.29], [-2.63, 10.5, 9.71], [-5.25, 13.13, 9.71], [-5.25, 10.5, 9.36], [-7.88, 7.88, 12.35], [-5.25, 10.5, 12.95], [-2.63, 13.13, 15.85], [-5.25, 10.5, 16.45], [-5.25, 13.13, 18.95], [-2.63, 10.5, 18.95], [-2.63, 13.13, 18.95], [-5.25, 10.5, 21.46], [-7.88, 7.88, 22.06], [-5.25, 10.5, 24.96], [-2.63, 13.13, 25.56], [-2.64, 10.55, 27.94], [-5.26, 13.12, 28.0], [-5.23, 10.49, 28.1], [-7.8, 7.96, 30.6], [-5.12, 10.47, 30.9], [-0.0, 0.0, 6.73], [-7.88, 13.13, 7.29], [-7.88, 10.5, 9.71], [0.0, 2.63, 9.71], [-10.5, 10.5, 9.36], [2.63, 2.63, 12.35], [0.0, 0.0, 12.95], [-7.88, 13.13, 15.85], [-5.25, 15.75, 16.45], [0.0, 2.63, 18.95], [-7.88, 10.5, 18.95], [2.63, 2.63, 18.95], [0.0, 0.0, 21.46], [2.63, 2.63, 22.06], [-5.25, 15.75, 24.96], [2.63, 2.63, 25.56], [-7.87, 10.52, 28.14], [0.03, 2.62, 28.15], [-5.28, 15.72, 28.13], [-7.97, 13.04, 30.81], [-5.42, 15.58, 30.85], [-0.0, 5.25, 6.73], [-2.62, 2.63, 7.29], [2.62, 5.25, 9.71], [0.0, 7.88, 9.71], [0.01, 5.25, 9.36], [-2.63, 2.63, 12.35], [0.0, 5.25, 12.95], [2.63, 7.88, 15.85], [-0.0, 5.25, 16.45], [0.0, 7.88, 18.95], [2.63, 5.25, 18.95], [2.63, 7.88, 18.95], [0.0, 5.25, 21.46], [-2.63, 2.63, 22.06], [-0.0, 5.25, 24.96], [2.63, 7.88, 25.56], [2.62, 5.25, 27.99], [0.03, 7.86, 27.94], [-0.01, 5.27, 28.09], [-2.54, 2.69, 30.59], [-0.03, 5.37, 30.88], [-1.79, 5.2, 44.33], [2.62, 6.13, 44.34], [0.08, 7.09, 44.47], [0.75, 4.24, 44.47], [1.5, 8.5, 42.87], [-0.66, 2.83, 42.87], [2.17, 3.91, 42.3], [0.42, 5.66, 42.3], [2.9, 6.4, 41.89], [-2.06, 4.93, 41.89], [0.57, 7.57, 40.52], [0.26, 3.76, 40.52], [-0.46, 1.29, 40.11], [-2.21, 3.04, 40.11], [1.95, 5.45, 39.6], [-1.11, 5.88, 39.6], [0.83, 7.85, 37.99], [-0.01, 3.48, 37.99], [-2.52, 4.48, 37.97], [3.34, 6.87, 37.99], [-1.08, 5.88, 36.38], [1.92, 5.44, 36.42], [-0.48, 1.25, 35.87], [-2.19, 3.05, 35.8], [0.32, 3.68, 35.46], [0.57, 7.61, 35.47], [-2.01, 4.94, 33.98], [2.88, 6.36, 34.06], [2.2, 3.87, 33.55], [0.43, 5.65, 33.9], [-0.67, 2.75, 33.19], [1.56, 8.45, 33.2], [-5.29, 8.7, 44.33], [-0.88, 9.63, 44.34], [-3.42, 10.59, 44.47], [-2.75, 7.75, 44.47], [-2.0, 12.0, 42.87], [-4.16, 6.33, 42.87], [-1.33, 7.41, 42.3], [-3.08, 9.17, 42.3], [-0.61, 9.9, 41.89], [-5.56, 8.43, 41.89], [-2.93, 11.07, 40.52], [-3.24, 7.26, 40.52], [-3.96, 4.79, 40.11], [-5.71, 6.54, 40.11], [-1.55, 8.95, 39.6], [-4.61, 9.38, 39.6], [-2.65, 11.33, 37.99], [-3.48, 7.02, 37.97], [-6.02, 7.98, 37.97], [-0.12, 10.38, 37.97], [-4.62, 9.42, 36.38], [-1.51, 8.98, 36.37], [-3.92, 4.82, 35.8], [-5.67, 6.57, 35.8], [-3.18, 7.31, 35.45], [-2.89, 11.06, 35.47], [-5.55, 8.48, 33.98], [-0.55, 9.94, 33.96], [-1.31, 7.47, 33.59], [-3.02, 9.18, 33.58], [-4.07, 6.42, 33.23], [-2.04, 12.05, 33.2], [-8.79, 12.2, 44.33], [-4.38, 13.13, 44.34], [3.58, 3.59, 44.47], [-6.25, 11.25, 44.47], [-5.5, 15.5, 42.87], [-7.66, 9.83, 42.87], [-4.84, 10.92, 42.3], [-6.58, 12.67, 42.3], [-4.11, 13.4, 41.89], [-9.06, 11.94, 41.89], [-6.43, 14.57, 40.52], [-6.74, 10.76, 40.52], [-7.46, 8.29, 40.11], [-9.21, 10.04, 40.11], [-5.05, 12.45, 39.6], [-8.11, 12.89, 39.6], [-6.17, 14.83, 38.01], [-7.01, 10.5, 37.99], [-9.54, 11.47, 38.01], [-3.63, 13.83, 37.99], [-8.13, 12.88, 36.48], [-5.05, 12.41, 36.42], [-7.45, 8.3, 35.8], [-9.24, 10.02, 35.87], [-6.82, 10.82, 35.46], [-6.49, 14.51, 35.53], [-9.04, 11.96, 34.14], [-4.14, 13.37, 34.04], [-4.85, 10.93, 33.89], [-6.63, 12.7, 33.55], [-7.75, 9.83, 33.19], [-5.49, 15.51, 33.53]], "relaxed_positions_A": [[-5.25, 5.25, 6.73], [-2.62, 7.88, 7.29], [-2.63, 5.25, 9.71], [-5.25, 7.88, 9.71], [-5.25, 5.25, 9.36], [-2.63, 7.88, 12.35], [-5.25, 5.25, 12.95], [-2.63, 7.88, 15.85], [0.0, 10.5, 16.45], [-5.25, 7.88, 18.95], [-2.63, 5.25, 18.95], [-2.63, 7.88, 18.95], [-5.25, 5.25, 21.46], [-2.63, 7.88, 22.06], [0.0, 10.5, 24.96], [-2.63, 7.88, 25.56], [-2.63, 5.28, 28.03], [-5.22, 7.87, 28.03], [-0.02, 10.48, 27.77], [-2.78, 7.72, 30.85], [-0.31, 10.19, 30.78], [-5.25, 10.51, 6.73], [-7.88, 7.88, 7.29], [-2.63, 10.5, 9.71], [-5.25, 13.13, 9.71], [-5.25, 10.5, 9.36], [-7.88, 7.88, 12.35], [-5.25, 10.5, 12.95], [-2.63, 13.13, 15.85], [-5.25, 10.5, 16.45], [-5.25, 13.13, 18.95], [-2.63, 10.5, 18.95], [-2.63, 13.13, 18.95], [-5.25, 10.5, 21.46], [-7.88, 7.88, 22.06], [-5.25, 10.5, 24.96], [-2.63, 13.13, 25.56], [-2.64, 10.54, 27.95], [-5.26, 13.13, 28.0], [-5.23, 10.5, 27.84], [-7.79, 7.99, 30.58], [-5.07, 10.47, 30.93], [-0.0, 0.0, 6.73], [-7.88, 13.13, 7.29], [-7.88, 10.5, 9.71], [0.0, 2.63, 9.71], [-10.5, 10.5, 9.36], [2.63, 2.63, 12.35], [0.0, 0.0, 12.95], [-7.88, 13.13, 15.85], [-5.25, 15.75, 16.45], [0.0, 2.63, 18.95], [-7.88, 10.5, 18.95], [2.63, 2.63, 18.95], [0.0, 0.0, 21.46], [2.63, 2.63, 22.06], [-5.25, 15.75, 24.96], [2.63, 2.63, 25.56], [-7.87, 10.52, 28.1], [0.02, 2.63, 28.1], [-5.26, 15.74, 27.89], [-7.93, 13.07, 30.75], [-5.41, 15.59, 30.9], [-0.0, 5.25, 6.73], [-2.62, 2.63, 7.29], [2.62, 5.25, 9.71], [0.0, 7.88, 9.71], [0.01, 5.25, 9.36], [-2.63, 2.63, 12.35], [0.0, 5.25, 12.95], [2.63, 7.88, 15.85], [0.0, 5.25, 16.45], [0.0, 7.88, 18.95], [2.63, 5.25, 18.95], [2.63, 7.88, 18.95], [0.0, 5.25, 21.46], [-2.63, 2.63, 22.06], [0.0, 5.25, 24.96], [2.63, 7.88, 25.56], [2.63, 5.25, 28.0], [0.03, 7.86, 27.95], [-0.01, 5.27, 27.84], [-2.51, 2.71, 30.57], [-0.03, 5.43, 30.93], [-1.82, 5.18, 44.34], [2.6, 6.1, 44.34], [0.06, 7.06, 44.48], [0.73, 4.22, 44.48], [1.47, 8.47, 42.87], [-0.68, 2.81, 42.87], [2.14, 3.89, 42.3], [0.39, 5.64, 42.31], [2.87, 6.37, 41.89], [-2.08, 4.91, 41.89], [0.55, 7.55, 40.52], [0.24, 3.73, 40.52], [-0.48, 1.26, 40.12], [-2.23, 3.02, 40.12], [1.92, 5.42, 39.6], [-1.14, 5.86, 39.6], [0.81, 7.82, 37.97], [-0.02, 3.47, 37.98], [-2.54, 4.46, 37.96], [3.31, 6.85, 37.98], [-1.11, 5.86, 36.36], [1.91, 5.43, 36.39], [-0.5, 1.25, 35.86], [-2.2, 3.04, 35.76], [0.32, 3.66, 35.46], [0.56, 7.58, 35.45], [-2.04, 4.95, 33.92], [2.85, 6.34, 33.97], [2.18, 3.84, 33.5], [0.41, 5.6, 33.87], [-0.64, 2.73, 33.17], [1.52, 8.43, 33.15], [-5.32, 8.68, 44.34], [-0.9, 9.6, 44.34], [-3.45, 10.56, 44.48], [-2.77, 7.72, 44.48], [-2.03, 11.97, 42.87], [-4.18, 6.31, 42.87], [-1.36, 7.39, 42.3], [-3.11, 9.14, 42.31], [-0.63, 9.87, 41.89], [-5.59, 8.41, 41.89], [-2.95, 11.05, 40.52], [-3.26, 7.23, 40.52], [-3.98, 4.76, 40.12], [-5.73, 6.52, 40.12], [-1.58, 8.92, 39.6], [-4.64, 9.36, 39.6], [-2.68, 11.31, 37.97], [-3.5, 7.0, 37.96], [-6.04, 7.96, 37.96], [-0.15, 10.35, 37.96], [-4.64, 9.39, 36.36], [-1.53, 8.96, 36.33], [-3.94, 4.8, 35.78], [-5.7, 6.55, 35.78], [-3.21, 7.29, 35.41], [-2.92, 11.06, 35.45], [-5.55, 8.46, 33.92], [-0.57, 9.93, 33.9], [-1.31, 7.45, 33.58], [-3.04, 9.19, 33.58], [-4.07, 6.43, 33.14], [-2.06, 12.02, 33.15], [-8.82, 12.18, 44.34], [-4.4, 13.1, 44.34], [3.56, 3.56, 44.48], [-6.27, 11.22, 44.48], [-5.53, 15.47, 42.87], [-7.69, 9.81, 42.87], [-4.86, 10.89, 42.3], [-6.61, 12.64, 42.31], [-4.13, 13.37, 41.89], [-9.09, 11.91, 41.89], [-6.45, 14.55, 40.52], [-6.76, 10.73, 40.52], [-7.48, 8.27, 40.12], [-9.23, 10.02, 40.12], [-5.08, 12.42, 39.6], [-8.14, 12.86, 39.6], [-6.2, 14.8, 38.02], [-7.03, 10.47, 37.98], [-9.56, 11.44, 38.01], [-3.65, 13.81, 37.98], [-8.13, 12.87, 36.52], [-5.07, 12.41, 36.39], [-7.46, 8.3, 35.76], [-9.25, 10.0, 35.86], [-6.84, 10.82, 35.46], [-6.51, 14.49, 35.54], [-9.04, 11.96, 34.17], [-4.16, 13.35, 33.96], [-4.9, 10.91, 33.87], [-6.65, 12.68, 33.5], [-7.77, 9.85, 33.16], [-5.5, 15.5, 33.55]], "largest_force_eV_per_A": 0.066}, "notes_on_the_results": {"warnings": ["The Fermi level has reached r²SCAN's own conduction band, whose carriers hold it back, so the barriers are less sure. The edges are read just behind the relaxed atoms.", "A negative barrier's size isn't reliable, since the edges were corrected after the charge had settled, and the k-mesh misses the band's extremum. It means that there is little or no barrier, and that the other is about the gap."]}, "run_times": ["structure search with the learned potential PET-MAD and D3 (180 atoms): 326 s on 16 vCPUs (Intel Xeon).", "r²SCAN+rVV10 potentials and edges of a bulk crystal in our DFT code (7 atoms): 7 s on 16 vCPUs (AMD EPYC).", "HSE06 band edges of a bulk crystal in our DFT code (7 atoms): 7 s on 16 vCPUs (AMD EPYC).", "r²SCAN+rVV10 relaxation of a slab in our DFT code, 7 runs (84 to 180 atoms): 98 to 768 s each on 16 vCPUs (Intel Xeon).", "r²SCAN+rVV10 single point of a slab in our DFT code, 7 runs (84 to 180 atoms): 66 to 790 s each on 16 vCPUs (AMD EPYC, Intel Xeon)."]}